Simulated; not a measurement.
{"formula": "VSe3", "space_group": "P2_1/m", "property": "magnetic ground state among collinear orders", "method": {"name": "r²SCAN+rVV10", "program": "dft", "known_error": "On metals of V to Ni other than oxides and halides in our tests, it told rightly whether a magnet has a net moment or is an antiferromagnet in 82 of 96, made strong magnets' net moments 14% too large on average, and gave moments to 13 of 22 that have no magnetic order. Its competing phases and elements may have used any of our builds. Put on one zero, their energies agreed within 0.13 meV per atom in nine of ten, but about one magnetic run in fifty ended in another state."}, "notes": ["The moments are spins alone, and a site's is that within a sphere whose radius is about 0.4 of its atom's shortest bond.", "A label such as V1 counts that element's sites, in the structure's order.", "Plain r²SCAN's moments in the antiferromagnetic metals that we tested were about right where the measured ones are large, but 1 to 2 μB too high where those are about 2 μB or less. Plain r²SCAN also gives moments, small or large, to many metals that have no magnetic order.", "Without a U, r²SCAN+rVV10 can turn an insulating sulfide or selenide with moments into a metal, as r²SCAN did GaV₄S₈ in our tests, though most such metals had no gap in HSE06 either."], "caution": "Some of these results are doubtful; see the notes after them.", "values": {"magnetic_order": "antiferromagnetic", "kind_of_order_is_decided_in_this_method": true, "net_moment_μB_per_formula_unit": 0.0, "site_moments_μB": {"V1": [0.93, -0.93], "V2": [0.12, -0.12], "V3": [0.89, -0.89], "Se8": [0.04, -0.04]}, "list_of_orders": [{"order": "the ground state's order (spins opposed in all of the V1–V1 pairs at 3.38 Å, half of the V3–V3 pairs at 4.16 Å, half of the V1–V3 pairs at 6.52 Å and all at 7.22 Å)", "energy_meV_per_magnetic_atom": -45}, {"order": "spins opposed in all of the V1–V1 pairs at 3.38 Å, half of the V3–V3 pairs at 4.16 Å, half of the V1–V3 pairs at 6.52 Å and none at 7.22 Å", "energy_meV_per_magnetic_atom": -44}, {"order": "spins opposed in none of the V1–V1 pairs at 3.38 Å, none of the V3–V3 pairs at 4.16 Å, all of the V1–V3 pairs at 6.52 Å and all at 7.22 Å", "energy_meV_per_magnetic_atom": -2.7}, {"order": "parallel spins", "energy_meV_per_magnetic_atom": 0}]}, "structure": {"cell": {"a": 9.854, "b": 3.375, "c": 15.349, "beta": 108.36}, "sites": [["V", "2e", 0.1507, 0.25, 0.1167], ["V", "2e", 0.1792, 0.25, 0.7919], ["V", "2e", 0.7968, 0.25, 0.4635], ["Se", "2e", 0.023, 0.25, 0.2442], ["Se", "2e", 0.0553, 0.25, 0.5902], ["Se", "2e", 0.0542, 0.25, 0.9341], ["Se", "2e", 0.2504, 0.25, 0.425], ["Se", "2e", 0.4079, 0.25, 0.5756], ["Se", "2e", 0.6737, 0.25, 0.0968], ["Se", "2e", 0.6741, 0.25, 0.9138], ["Se", "2e", 0.6924, 0.25, 0.28], ["Se", "2e", 0.7026, 0.25, 0.7655]], "relaxed_in": "r²SCAN+rVV10", "starting_structure": "a guess, made by putting other elements into another crystal's structure, and relaxing or resizing it with learned potentials"}, "ground_state": {"method": "r²SCAN+rVV10", "program": "dft", "energy_above_hull_meV_per_atom": 66}, "notes_on_the_results": {"notes": ["By their coarse meshes of k-points, the list's energies can be several meV off.", "Another structure of this formula, one built by analogy with a form of TaSe₃, in space group P2_1/m too but with its atoms arranged differently, lies 18 meV per atom below the crystal.", "Spins are opposed in all of the V1–V1 pairs at 3.38 Å and in all of the V3–V3 pairs at 3.38 Å.", "This is the lowest state found from 59 collinear starts. The list's distances and energies, per magnetic atom, are from rougher runs with fewer k-points, on one structure close to the final one. With the two compared states relaxed and with the full k-points, this state lies 18.1 meV per magnetic atom below parallel spins. The list leaves out further states, from −1.8 up. The atoms that count as magnetic here are 2/3 of the V.", "In its magnetic order, a distortion shifts atoms by up to 0.01 Å, which is averaged out in the structure that is given."]}}